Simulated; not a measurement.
{"formula": "K3Pt2O6", "space_group": "R-3", "property": "orbital make-up of the electronic states", "method": {"name": "r²SCAN, with Löwdin's projections of the states", "program": "our DFT code", "known_error": "In our tests on 61 crystals, our DFT code and VASP agreed within 0.05 eV on a centre and 1 point on a share nine times in ten, but another choice of orbitals often changes a share by 10 to 60% of itself, and typically moves a centre by 0.1 eV, or by 0.3 for an early metal's d and 0.7 for a metal's p."}, "notes": ["Our DFT code projects the states on free atoms' orbitals, made orthogonal by Löwdin's method, and our own script averages over energy, so counts and shares are approximate.", "A shell's centre is the mean energy of the middle 80% of its filled states, over all its element's atoms, and its marks are the means around their 10% and 90% points. Its count includes its share of the bonds, so a formally empty shell has one too.", "What a shell has below the lowest energy that is counted, as in the 2s bands of N, O and F, is left out, so its count can be short.", "Energies are from the Fermi level, and states are counted down to −12 eV, or −17 for K 3p. A shell may have gaps between its marks, so its centre is a mean and needn't be a level. Weight in a distant band can pull a mark far out, and the centre too.", "Densities of states are of both spins, and are converged to about 5%, except beside narrow peaks and in dips. Those at the Fermi level are averaged over about 0.1 eV, so beside a steep edge they take in its tail.", "The empty d shell of K isn't projected on, though those of Ca, Sr and Ba are. So the other atoms' figures take in part of that weight, and can read up to about a fifth higher than they would beside one of those three.", "The rest of the states lies in shells that aren't named, such as most elements' outer s, or in no orbital, as between the atoms. Most metals' empty p shells aren't projected on, so their neighbours' counts and shares take in part of that weight.", "These states are calculated without spin–orbit coupling, which would split Pt 5d.", "The remaining notes are on the crystal's structure and ground state.", "Without a U, r²SCAN can turn an insulating oxide or halide with moments into a metal.", "r²SCAN can give a metal moments that are too large, or that the real one lacks, and can choose the wrong order."], "caution": "The crystal's structure or ground state is in some doubt; see the notes after the results.", "values": {"filled_shells": {"K 3p": {"electrons_per_atom": 6.0, "centre_eV": -12.88, "lower_mark_eV": -13.0, "upper_mark_eV": -12.7}, "Pt 5d": {"electrons_per_atom": 7.5, "centre_eV": -4.11, "lower_mark_eV": -6.6, "upper_mark_eV": -0.8}, "O 2p": {"electrons_per_atom": 4.9, "centre_eV": -3.2, "lower_mark_eV": -6.2, "upper_mark_eV": -1.0}}, "states_at_the_fermi_level_per_eV_per_atom": 0.21, "mean_states_per_eV_per_atom_in_ranges_from_the_fermi_level": {"−1.5 to 0 eV": 0.6, "−0.3 to 0 eV": 0.39, "0 to 0.3 eV": 0.29, "0 to 1.5 eV": 0.06}, "shares_at_the_fermi_level_percent": {"O 2p": 59, "Pt 5d": 38, "the rest": 4}, "states_at_the_fermi_level_per_eV_per_atom_of_its_element": {"Pt 5d": 0.44, "O 2p": 0.23}}, "structure": {"cell": {"a": 10.671, "c": 11.107}, "sites": [["K", "18f", 0.021, 0.393, 0.3542], ["Pt", "3a", 0, 0, 0], ["Pt", "3b", 0, 0, 0.5], ["Pt", "6c", 0, 0, 0.2493], ["O", "18f", 0.0182, 0.1443, 0.3746], ["O", "18f", 0.021, 0.1465, 0.8757]], "relaxed_in": "r²SCAN", "starting_structure": "a guess, made by putting other elements into another crystal's structure, and relaxing or resizing it with learned potentials"}, "ground_state": {"method": "r²SCAN", "program": "our DFT code", "energy_above_hull_meV_per_atom": 0, "magnetic_order": "ferromagnetic", "kind_of_order_is_decided_in_this_method": false}, "notes_on_the_results": {"notes": ["Within 1.5 eV of the Fermi level the density of states, per eV and atom and averaged over about 0.1 eV, is highest (0.94) at −1.10 eV. It stays above half of that from −2.68 to −0.68 eV. Within 1.5 eV of the Fermi level it is lowest (0.000) at +1.45 eV.", "The remaining notes are on the crystal's structure and ground state.", "The magnetic order is undecided, since the lowest states are too close to rank with confidence.", "The Pt ions lie on a symmetry axis and, by a rough count from the net moment, may have their d level partly filled, and no run started from a Jahn–Teller distortion that alternates from ion to ion. So r²SCAN could have missed a gap that needs such a distortion, or an order of the orbitals or charges.", "The moments vanish in a run with spin–orbit coupling, so the magnetic order that is given may exist only without it."]}, "run_times": {"this_property": ["Our DFT code, r²SCAN single point with density of states (22 atoms, 5×5×5 k-mesh, 10×10×10 k-mesh for the density of states, spin-polarised): 2.4 min on 16 vCPUs (Intel Xeon)."]}}